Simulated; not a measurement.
{"formula": "ZrTa2Ir9", "space_group": "P4/mmm", "property": "Bader charges", "method": {"name": "r²SCAN, with Bader's analysis of the density", "program": "our DFT code", "known_error": "In our tests on over 100 crystals, our DFT code's and VASP's mean charges of an element differed by 0.01 e in the median, and by about 0.3 e at most, in perchlorates, where our DFT code's match a calculation with all the electrons."}, "notes": ["Sites are numbered by element in the order of the structure's list, and are given only where an element's atoms differ by 0.05 e or more.", "A Bader charge is not an oxidation state: in a salt it's usually smaller, and in an alloy it also counts how the atoms share the space.", "Our own script averages the atoms' charges, and gives any maximum of the density on a bond between two like atoms of a non-metal or metalloid to those atoms.", "Electrons between the atoms, as in an electride, count as an atom's unless the density has a maximum there.", "The values leave out spin–orbit coupling."], "values": {"mean_charges_e": {"Zr": 1.86, "Ta": 1.8, "Ir": -0.61}, "charges_of_unlike_sites_e": {"Ir1": -0.68, "Ir2": -0.59, "Ir3": -0.57, "Ir4": -0.62}, "mean_basin_volumes_Å3": {"Zr": 10.9, "Ta": 11.1, "Ir": 16.4}}, "structure": {"cell": {"a": 3.916, "c": 11.759}, "sites": [["Zr", "1a", 0, 0, 0], ["Ta", "2g", 0, 0, 0.3329], ["Ir", "1c", 0.5, 0.5, 0], ["Ir", "2e", 0, 0.5, 0.5], ["Ir", "2h", 0.5, 0.5, 0.3356], ["Ir", "4i", 0, 0.5, 0.1725]], "relaxed_in": "r²SCAN", "starting_structure": "a guess, made by putting other elements into another crystal's structure, and relaxing or resizing it with learned potentials"}, "ground_state": {"method": "r²SCAN", "program": "our DFT code", "energy_above_hull_meV_per_atom": 0, "magnetic_order": "none"}, "run_times": {"this_property": ["Our DFT code, r²SCAN single point with Bader charges (12 atoms, 486 k-points): 32 s on 4 vCPUs (AMD EPYC)."]}}